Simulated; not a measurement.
{"property": "energy of slip along a plane", "host": "Au", "host_structure": "fcc", "slip": "slip by 1/6[1 1 -2] on (1 1 1)", "condition": "−2% of biaxial strain", "series": ["The slip by 1/6[1 1 -2] on (1 1 1) in fcc Au, by biaxial strain"], "definition": "It's the generalised stacking-fault energy: the excess over the perfect crystal, for each unit of area, as the crystal above a plane slips on that below. Its highest value is the unstable fault energy, and isn't a dislocation's Peierls barrier. On the straight path the atoms and the cell relax only along the normal. No atom relaxes along the vector, and the plane keeps its smallest cell, so a lower route may exist. The strain lies in the fault's plane, and the crystal is free along the normal.", "method": "r²SCAN, with plane waves and PAW, in a leaning periodic cell of 9 atoms with no vacuum, and one slip plane in its 22 Å. The learned potential PET-MAD mapped 77 shifts, up to 0.6 Å to either side of the straight path, in the unstrained neutral crystal. It found no route over 4% lower, and r²SCAN's top fell by under 2% when it was shaken and freed sideways. The plane waves faded out smoothly about a cutoff of 420 eV, with Gaussian smearing of 0.2 eV, and energies are taken to zero width. It was relaxed on 16×16×2 k-points, and its energy is on 30×30×4. The DFT code's search for lower electronic states ran on each final structure, and included magnetic ones. PBEsol, RPBE and LDA repeated the highest points and the end as single points on r²SCAN's structures, at 330, 330 and 330 eV. The structures were scaled by 0.990 for PBEsol, 1.018 for RPBE and 0.981 for LDA, which brings the pure host to that functional's own volume. There is no spin–orbit coupling, and no vibration or temperature. Neighbours are listed out to 3.56 Å, or to 1.22 times the nearest one's distance if that is more.", "known_errors": "The energy of slip hasn't been checked against measurements. Cells half as long again moved six curves' tops by 0.3% on average. A search on a wider grid, with about four times the points, found no lower unbroken path for any of 20 curves drawn at random. The effect of strain or of carriers hasn't been checked against measurements.", "geometry_r2SCAN": {"vector_in_the_printed_cells_ang": [1.429, 0.825, 0.0], "its_length_ang": 1.65, "gap_between_the_atomic_planes_ang": 2.452}, "straight_path": {"highest_energy_mJ_per_m2": {"r2SCAN": 36.4, "PBEsol": 46.3, "RPBE": 34.0, "LDA": 42.1}, "its_share_of_the_vector": 0.5, "steepest_slope_r2SCAN_GPa": 0.71, "curve_r2SCAN": {"share_of_the_vector": [0.1, 0.2, 0.3, 0.4, 0.5, 0.6, 0.7, 0.8, 0.9, 1.0], "energy_mJ_per_m2": [5.7, 17.0, 27.3, 33.9, 36.4, 35.1, 30.4, 23.0, 14.7], "restoring_stress_GPa": [0.61, 0.69, 0.52, 0.28, 0.03, -0.19, -0.4, -0.55, -0.48, 0.0], "expansion_along_the_normal_ang": [0.0, 0.03, 0.04, 0.05, 0.06, 0.05, 0.04, 0.02, 0.0, 0.0], "shortest_distance_across_the_plane_ang": ["Au–Au 2.92", "Au–Au 2.90", "Au–Au 2.89", "Au–Au 2.89", "Au–Au 2.89", "Au–Au 2.89", "Au–Au 2.90", "Au–Au 2.91", "Au–Au 2.93", "Au–Au 2.97"]}, "at_the_highest_point_r2SCAN": {"on_the_coarser_mesh_mJ_per_m2": 35.2, "nearest_inequivalent_atoms": [{"element": "Au", "height_ang": -3.71, "neighbours_ang": "6 Au at 2.858, 3 Au at 2.955, 3 Au at 2.960", "bader_charge_e": 0.0}, {"element": "Au", "height_ang": -1.25, "neighbours_ang": "6 Au at 2.858, 2 Au at 2.887, 3 Au at 2.960, 2 Au at 3.524", "bader_charge_e": 0.0}], "cell_ang": [[2.858, 0.0, 0.0], [1.429, 2.475, 0.0], [0.715, 0.413, 22.125]], "atoms_ang": ["Au 1.429 0.825 1.193", "Au 2.858 1.650 3.642", "Au 4.287 2.475 6.094", "Au 1.429 0.825 8.551", "Au 3.573 2.063 11.059", "Au 0.715 0.413 13.516", "Au 2.144 1.238 15.968", "Au 3.573 2.063 18.418", "Au 0.715 0.413 20.868"]}}, "energy_at_the_straight_path's_end_mJ_per_m2": {"PBEsol": 5.0, "LDA": 1.6}, "perfect_crystal_r2SCAN": {"space_group": "Fm-3m (225)", "unstrained_cell_to_which_the_indices_refer": {"a_ang": 4.124, "b_ang": 4.124, "c_ang": 4.124, "alpha": 90.0, "beta": 90.0, "gamma": 90.0}, "bulk_modulus_at_fixed_shape_and_sites_GPa": 154, "stress_xx_yy_zz_GPa_tension_positive": [-3.3, -3.3, 0.0], "atoms": [{"element": "Au", "neighbours_ang": "6 Au at 2.858, 6 Au at 2.956", "bader_charge_e": 0.0}]}, "run_times": ["r²SCAN relaxation of the perfect crystal, in the DFT code (1 atoms): 12 s on 8 vCPUs (AMD EPYC).", "a search of paths of slip on the learned potential PET-MAD (5 atoms): 28 s on 16 vCPUs (Intel Xeon).", "r²SCAN single points of the perfect crystal, in the DFT code (9 atoms): 56 s on 8 vCPUs (AMD EPYC).", "r²SCAN relaxations and single points along a slip, in the DFT code (9 atoms): 801 s on 16 vCPUs (AMD EPYC).", "r²SCAN relaxations and single points along a slip, in the DFT code, in which at least one calculation stopped for want of memory (9 atoms): 1,055 s on 16 vCPUs (Intel Xeon).", "PBEsol search for the perfect crystal's volume, in the DFT code (1 atoms): 5 s on 8 vCPUs (AMD EPYC).", "PBEsol single points on r²SCAN's structures, in the DFT code (9 atoms): 191 s on 16 vCPUs (Intel Xeon).", "RPBE search for the perfect crystal's volume, in the DFT code (1 atoms): 5 s on 8 vCPUs (AMD EPYC).", "RPBE single points on r²SCAN's structures, in the DFT code (9 atoms): 138 s on 16 vCPUs (Intel Xeon).", "LDA search for the perfect crystal's volume, in the DFT code (1 atoms): 4 s on 8 vCPUs (AMD EPYC).", "LDA single points on r²SCAN's structures, in the DFT code (9 atoms): 228 s on 16 vCPUs (Intel Xeon)."]}